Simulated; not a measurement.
{"series": "the Ta 4f line of Ta that is bonded to five N and one O at an interface, from that of the TaN electrode there, by the stack", "what_changes": "the stack, and the atom's own place and strain", "about": "These values are gathered from the members' own records, and the series may have further members that aren't given here. A pair of members is compared in the methods that have both. The methods disagree on it if two put it in opposite orders, each by more than any stated margin, and it's otherwise too close to tell if one is within that margin. Signs are counted likewise. A percentage is null where the mean size is within the margin. Agreement between methods doesn't show that they're right.", "quantities": [{"quantity": "its shift, in eV", "methods_and_checks": ["XPS binding energies by ΔSCF in VASP 6.6.1, with plane waves to 420 eV and PAW potentials, in the meta-GGA r²SCAN, the meta-GGA LAK and the GGA PBEsol, each self-consistent. A binding energy is the total energy with one core electron taken from one atom, less the ground state's, with the atoms held. The valence electrons relax about the hole. The hole is spherical and has no spin, and the other core electrons are frozen, so there are no multiplets, spin–orbit splittings, satellites or widths. The structures were relaxed beforehand in our DFT code's r²SCAN. The runs have the one k-point (¼, ¼, 0), 0.2 eV of Gaussian smearing and no spin. The electron goes to the Fermi level, so the cell stays neutral. The hole's periodic images are removed by this study's own model of a Gaussian charge between grounded plates, with the oxide's calculated optical permittivity. The metal's electrons screen the hole, partly on its own atom, whose gain is counted in the bands within about 1 eV of the Fermi level. Holes are made only in the metal and within about 5.5 Å of it, since in so small a cell a further one and its images can pull the oxide's conduction band down to the Fermi level. Each binding energy is calculated as a difference from the same line in a gas. A shift uses no measured value. Against measurements, this study's HSE06 values (r²SCAN's at metals) were off on average by 0.32 eV (28.4%) in 55 shifts of atoms at interfaces or defects (with the right sign in 50 of the 51 of 0.3 eV or more), 0.33 eV (12.1%) in 16 shifts between layers (with the right sign in 16 of the 16 of 0.3 eV or more) and 0.42 eV (42% of a typical shift of 1 eV) in 38 lines counted from another element's or from a metal's Fermi level. Our marks are 25% with nine right signs in ten for each of the first two groups, and 0.5 eV for the third. By those, the first misses. Without GeO₂'s values, whose miss led us to change Ge's PAW file, the first group was 0.29 eV (26.6%) off, and the first misses. 49 more measured values have no calculated one. A measured peak's assignment to a bonding is itself often inferred, and some were measured on another shell, as Ga's and Ge's 3d. As a test of the frozen core, HSE06's shifts between gas molecules were set against all-electron ΔSCF in PySCF: Ta 4f was, in one shift, 0.02 eV (1%) too small. Each value is one atom's, in one small model, and atoms of one bonding differ by a few tenths of an eV in a glass. The core is frozen but for the hole."], "members": [{"member": "Ta110 in a stack of amorphous Al₂O₃ between TaN(001) electrodes, in the electrode's outer plane at interface 1", "r²SCAN": -0.02, "LAK": -0.03, "PBEsol": -0.01}, {"member": "Ta116 in a stack of amorphous SiO₂ between TaN(001) electrodes with 4.0 more O per nm², in the electrode's outer plane at interface 1", "r²SCAN": 0.71, "LAK": 0.72, "PBEsol": 0.58}, {"member": "Ta125 in a stack of amorphous HfO₂ between TaN(001) electrodes with 4.8 more O per nm², in the electrode's outer plane at interface 1", "r²SCAN": 0.43, "LAK": 0.46, "PBEsol": 0.32}, {"member": "Ta129 in a stack of amorphous HfO₂ between TaN(001) electrodes, in the electrode's outer plane at interface 1", "r²SCAN": 0.04, "LAK": 0.03, "PBEsol": 0.05}, {"member": "Ta19 in a stack of amorphous Al₂O₃ between TaN(001) electrodes with 4.8 more O per nm², in the electrode's outer plane at interface 2", "note": "In r²SCAN this glass's bands lie about 0.4 eV higher in its middle than near its faces, which a charged defect feels. ", "r²SCAN": 0.79, "LAK": 0.83, "PBEsol": 0.61}, {"member": "Ta22 in a stack of monoclinic HfO₂(001) between TaN(001) electrodes, in the electrode's outer plane at interface 2", "note": "The electrode has drawn O outwards, so that the oxide's outer layers are rebuilt and have O vacancies of their own. ", "r²SCAN": 0.11, "LAK": 0.09, "PBEsol": 0.15}, {"member": "Ta5 in a stack of amorphous Al₂O₃ between TaN(001) electrodes with 4.8 more O per nm², in the electrode's outer plane at interface 2", "note": "In r²SCAN this glass's bands lie about 0.4 eV higher in its middle than near its faces, which a charged defect feels. ", "r²SCAN": -0.07, "LAK": -0.08, "PBEsol": -0.08}, {"member": "Ta6 in a stack of amorphous Al₂O₃ between TaN(001) electrodes, in the electrode's outer plane at interface 2", "r²SCAN": 0.81, "LAK": 0.87, "PBEsol": 0.65}, {"member": "Ta6 in a stack of monoclinic HfO₂(001) between TaN(001) electrodes, in the electrode's outer plane at interface 2", "note": "The electrode has drawn O outwards, so that the oxide's outer layers are rebuilt and have O vacancies of their own. ", "r²SCAN": 0.62, "LAK": 0.63, "PBEsol": 0.54}], "agreement": {"margin": 0.1, "all methods": {"on_each_member's_sign": {"agree": 5, "disagree": 0, "too_close_to_tell": 4}, "on_each_pair's_order": {"agree": 28, "disagree": 0, "too_close_to_tell": 8}}, "LAK against r²SCAN": {"on_each_member's_sign": {"agree": 5, "disagree": 0, "too_close_to_tell": 4}, "on_each_pair's_order": {"agree": 29, "disagree": 0, "too_close_to_tell": 7}, "mean_difference": 0.0111, "mean_absolute_difference_as_percent_of_the_mean_size": 5.6, "mean_absolute_difference_in_changes_between_members_as_percent_of_their_mean_size": 7.3}, "PBEsol against r²SCAN": {"on_each_member's_sign": {"agree": 6, "disagree": 0, "too_close_to_tell": 3}, "on_each_pair's_order": {"agree": 28, "disagree": 0, "too_close_to_tell": 8}, "mean_difference": -0.0678, "mean_absolute_difference_as_percent_of_the_mean_size": 20.3, "mean_absolute_difference_in_changes_between_members_as_percent_of_their_mean_size": 22.7}}}]}